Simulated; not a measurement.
{"formula": "MnNiP4", "space_group": "P2/m", "property": "plasma frequency and Fermi velocity", "method": {"name": "r²SCAN", "program": "The DFT code and BoltzTraP2 26.3.1", "known_error": "In our tests on 28 metals, its plasma frequencies missed the measured ones by 13% in the median and were mostly too high, most of all in the magnets Fe and FeSn, at 1.7 and 2.6 times the measured."}, "notes": ["BoltzTraP2 interpolated the bands from 688 irreducible k-points. The sums over the Fermi surface are at 300 K, without spin–orbit coupling. The plasma frequency is Drude's, unscreened. All electrons are taken to have one mean free path λ, which isn't calculated. Correlations that make electrons heavier are left out."], "values": {"plasma_frequency_eV": 2.5, "rms_fermi_velocity_1e5_m_per_s": 5.53, "resistivity_times_mean_free_path_1e-16_ohm_m2": 44.3, "lowest_plasma_frequency_eV": 1.13, "highest_plasma_frequency_eV": 3.68, "resistivity_times_mean_free_path_along_best_axis_1e-16_ohm_m2": 20.8, "resistivity_times_mean_free_path_along_worst_axis_1e-16_ohm_m2": 208}, "structure": {"cell": {"a": 4.907, "b": 2.84, "c": 5.644, "beta": 89.92}, "sites": [["Mn", "1a", 0, 0, 0], ["Ni", "1h", 0.5, 0.5, 0.5], ["P", "2m", 0.1682, 0, 0.6341], ["P", "2n", 0.3237, 0.5, 0.1235]], "relaxed_in": "r²SCAN", "starting_structure": "a guess, made by putting other elements into another crystal's structure, and relaxing or resizing it with learned potentials"}, "ground_state": {"method": "r²SCAN", "program": "dft", "energy_above_hull_meV_per_atom": 15, "magnetic_order": "none"}, "notes_on_the_results": {"notes": ["The plasma frequency is 3.68 eV along b, 1.98 at 2° from [10−1] and 1.13 at 10° from [101], with a root mean square of 2.50. On their own k-mesh, these sums have 0.10 states per eV and atom at the Fermi level.", "The resistivity times λ is 20.8 × 10⁻¹⁶ Ω m² along b, 67.2 along [10−1] and 208 at 7° from [101], with a harmonic mean of 44.3."]}, "run_times": {"this_property": ["r²SCAN single point with band energies (6 atoms, 540 k-points, bands at 250 k-points): 13 s on 4 vCPUs (AMD EPYC).", "r²SCAN single point with band energies, 2 runs (6 atoms, 540 k-points): 7 s (bands at 320 k-points) and 10 s (bands at 688 k-points) on 16 vCPUs (AMD EPYC).", "BoltzTraP2, band interpolation and Boltzmann transport, 2 runs (6 atoms, 4 bands): 4 s (250 irreducible k-points) and 4 s (688 irreducible k-points) on 4 vCPUs (AMD EPYC).", "Together these used 5.9 vCPU-minutes."]}}